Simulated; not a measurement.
{"formula": "KOsOF4", "space_group": "C2/m", "property": "effective masses", "method": {"name": "r²SCAN without spin–orbit coupling or phonons, as the bare bands' conductivity masses, averaged over each edge's carriers at 300 K", "program": "The DFT code and BoltzTraP2 26.3.1"}, "notes": ["A carrier's mass is the harmonic mean over directions.", "The distance to the next band is the least at one k-point, among the states within 0.1 eV of the edge.", "The masses are averaged over magnetic domains.", "Spin–orbit coupling on its heavy atoms can change the masses markedly.", "The moments are held in their order, which a real crystal may have lost at 300 K. Another order, even of nearly the same energy, can halve or double a heavy mass.", "Values are capped at 50 mₑ. A heavier mass is only rough, and the interpolation's noise can make it far too light.", "The remaining notes are on the crystal's structure and ground state.", "With spin–orbit coupling a gap in r²SCAN is usually too narrow, so it needn't be nearer the real one than the gap without.", "The magnetic orders were compared without spin–orbit coupling, which is strong on Os, and can change which is lowest.", "r²SCAN can choose the wrong magnetic order, or give one to a crystal that really has none."], "caution": "Some of these results are doubtful; see the notes after them.", "structure": {"cell": {"a": 9.191, "b": 3.721, "c": 6.397, "beta": 114.44}, "sites": [["K", "2a", 0, 0, 0], ["Os", "2d", 0, 0.5, 0.5], ["O", "2c", 0, 0, 0.5], ["F", "4i", 0.3305, 0, 0.1965], ["F", "4i", 0.3642, 0, 0.6612]], "relaxed_in": "r²SCAN", "starting_structure": "a guess, made by putting other elements into another crystal's structure, and relaxing or resizing it with learned potentials"}, "values": {"electron_mass_mₑ": 23, "electron_masses_by_direction_mₑ": {"at 3° from a": 14, "at 3° from the normal to the ab plane": 27, "along b": 48}, "electron_density_of_states_mass_mₑ": 14, "effective_density_of_conduction_states_at_300_K_per_cm3": 1.3e+21, "distance_to_the_next_conduction_band_of_its_spin_eV": 0.11, "hole_mass_mₑ": 0.71, "hole_masses_by_direction_mₑ": {"along b": 0.24, "at 2° from a": "over 50", "at 2° from the normal to the ab plane": "over 50"}, "hole_density_of_states_mass_mₑ": 7.0, "effective_density_of_valence_states_at_300_K_per_cm3": 4.6e+20, "distance_to_the_next_valence_band_of_its_spin_eV": 0.03}, "ground_state": {"method": "r²SCAN", "program": "dft", "energy_above_hull_meV_per_atom": 0, "magnetic_order": "antiferromagnetic"}, "notes_on_the_results": {"notes": ["Holes: 0.24 mₑ along b, 53 at 2° from a and over 430 at 2° from the normal to the ab plane, with a harmonic mean of 0.71. Their density-of-states mass, with all bands and valleys, is 6.99 mₑ. At the edge's own wavevector, the next band of its spin lies 0.08 eV lower. Among the states within 0.1 eV of the edge, that vertical distance falls to about 0.03 eV.", "The gap of these bands, 1.18 eV, is well under HSE06's, 2.52, so a light band's mass is probably too light.", "The magnetic cell is twice as large as the crystal's primitive cell. That folds the bands, so the next band can be the same one, brought from another wavevector.", "The remaining notes are on the crystal's structure and ground state.", "Without a U, the gap in r²SCAN of a compound with moments on an open d shell can be several times too narrow."], "on_the_method": {"known_error": "We have no test on magnets or on bands as narrow as its electrons', whose masses depend strongly on the functional, and whose real carriers often hop as small polarons."}}, "run_times": {"this_property": ["r²SCAN single point with band energies, 6 runs (14 atoms, 200 k-points, spin-polarised): from 25 s (bands at 1 k-point) to 81 s (bands at 158 k-points) on 16 vCPUs (Intel Xeon), summing to 4.5 min.", "BoltzTraP2, band interpolation and Boltzmann transport (14 atoms, 10 bands, 692 irreducible k-points): 12 s on 4 vCPUs (AMD EPYC).", "Together these used 73 vCPU-minutes."]}}